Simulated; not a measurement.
{"series": "Selective deposition: HfCp(NMe₂)₃ [(cyclopentadienyl)tris(dimethylamido)hafnium] on a layer of AcOH [acetic acid] on each surface", "what_changes": "the surface", "about": "These values are gathered from the members' own records, and the series may have further members that aren't given here. A pair of members is compared in the methods that have both. The methods disagree on it if two put it in opposite orders, each by more than any stated margin, and it's otherwise too close to tell if one is within that margin. Signs are counted likewise. A percentage is null where the mean size is within the margin. Agreement between methods doesn't show that they're right.", "quantities": [{"quantity": "the whole precursor's adsorption energy on the full layer, in eV", "methods_and_checks": ["Plane-wave PAW DFT on slabs in the DFT code. Learned potentials proposed the structures, r²SCAN+rVV10 converged them, and any other method is a single point on those. Energies have no zero-point terms. Each member has the fastest of its searched reactions, by transition-state theory at 250 °C and 10 Pa, so the sort can change along the series. A product can fall back until its by-product leaves, or until a further step uses it up, which is assumed to take a second. An H atom that splits off an arriving molecule on a metal is assumed not to return. The layer is one packing in a small periodic cell, on an ideal slab, and a missing molecule repeats in every cell. A real layer has a range of gaps, and boundaries and dirt, and can spread aside to make room. A co-reactant can also change it, as by hydrolysing a silane's remaining ligands. So these numbers don't say whether a real film grows. No barrier in a layer has been checked against a measurement. Forty cases on layers were searched again, from another seed and with twice the effort. In r²SCAN+rVV10, 76 bound states moved by 0.06 eV on average (5% of the binding), and three were lower by 0.2 to 0.9 eV. 126 reactions' tops moved by 0.15 eV (13% of their mean distance from the gas's level): 12 were lower by 0.2 to 1.3 eV, and 14 higher by 0.2 to 1.0. So the fastest rate at 250 °C moved over a hundredfold on 17 of 75 faces. Both searches share their potentials and their rules for sites, and can miss the same path. These are calculated steps on ideal slabs, and no forecast of whether or where a film grows, even where the methods agree. A rule that we built on such steps called 22 of 50 published cases of selective deposition rightly (44%), where always saying “no selectivity” gets 25."], "members": [{"member": "amorphous SiO₂ with 4.1 OH per nm²", "r²SCAN+rVV10": -0.79, "rev-vdW-DF2": -0.7, "optB88-vdW": -1.02, "HSE06-D3(BJ)": -0.82, "ωB97M-V": -0.87}, {"member": "amorphous Si₃N₄ with 4.3 NH₂ and 4.3 NH per nm²", "r²SCAN+rVV10": -0.88, "rev-vdW-DF2": -0.77, "optB88-vdW": -1.14, "HSE06-D3(BJ)": -0.9, "ωB97M-V": -1.0}, {"member": "bare Cu(111)", "r²SCAN+rVV10": -0.56, "rev-vdW-DF2": -0.5, "optB88-vdW": -0.77}, {"member": "bare Ru(0001)", "r²SCAN+rVV10": -0.59, "rev-vdW-DF2": -0.5, "optB88-vdW": -0.78}, {"member": "bare W(110)", "r²SCAN+rVV10": -0.61, "rev-vdW-DF2": -0.51, "optB88-vdW": -0.79}]}, {"quantity": "the energy of the fastest reaction's top on the full layer, from the reactants, in eV", "methods_and_checks": ["Plane-wave PAW DFT on slabs in the DFT code. Learned potentials proposed the structures, r²SCAN+rVV10 converged them, and any other method is a single point on those. Energies have no zero-point terms. Each member has the fastest of its searched reactions, by transition-state theory at 250 °C and 10 Pa, so the sort can change along the series. A product can fall back until its by-product leaves, or until a further step uses it up, which is assumed to take a second. An H atom that splits off an arriving molecule on a metal is assumed not to return. The layer is one packing in a small periodic cell, on an ideal slab, and a missing molecule repeats in every cell. A real layer has a range of gaps, and boundaries and dirt, and can spread aside to make room. A co-reactant can also change it, as by hydrolysing a silane's remaining ligands. So these numbers don't say whether a real film grows. No barrier in a layer has been checked against a measurement. Forty cases on layers were searched again, from another seed and with twice the effort. In r²SCAN+rVV10, 76 bound states moved by 0.06 eV on average (5% of the binding), and three were lower by 0.2 to 0.9 eV. 126 reactions' tops moved by 0.15 eV (13% of their mean distance from the gas's level): 12 were lower by 0.2 to 1.3 eV, and 14 higher by 0.2 to 1.0. So the fastest rate at 250 °C moved over a hundredfold on 17 of 75 faces. Both searches share their potentials and their rules for sites, and can miss the same path. These are calculated steps on ideal slabs, and no forecast of whether or where a film grows, even where the methods agree. A rule that we built on such steps called 22 of 50 published cases of selective deposition rightly (44%), where always saying “no selectivity” gets 25."], "members": [{"member": "amorphous SiO₂ with 4.1 OH per nm²", "note": "O–H* + HfCp(NMe₂)₃ → O–Hf(C₅H₅)(NMe₂)₂* + HNMe₂.", "r²SCAN+rVV10": -0.26, "rev-vdW-DF2": 0.07, "optB88-vdW": -0.43, "HSE06-D3(BJ)": 0.02, "ωB97M-V": -0.49}, {"member": "amorphous Si₃N₄ with 4.3 NH₂ and 4.3 NH per nm²", "note": "N–H* + HfCp(NMe₂)₃ → N–Hf(C₅H₅)(NMe₂)₂* + HNMe₂. Its top is a constrained structure, and no saddle.", "r²SCAN+rVV10": 1.17, "rev-vdW-DF2": 1.46, "optB88-vdW": 1.0, "HSE06-D3(BJ)": 1.36, "ωB97M-V": 0.89}, {"member": "bare Cu(111)", "note": "HfCp(NMe₂)₃ → C₁₁H₂₂HfN₃* + H*, by C–H scission. Its product has a HfC₁₁H₂₂N₃ with no bond to the face or the layer. Whether that would stay wasn't calculated. Somewhere on its path inhibitors have moved across the face, with no barrier calculated for that.", "r²SCAN+rVV10": 1.72, "rev-vdW-DF2": 1.98, "optB88-vdW": 1.62}, {"member": "bare Ru(0001)", "note": "HfCp(NMe₂)₃ → C₁₁H₂₂HfN₃* + H*, by C–H scission. Its top is a constrained structure, and no saddle. Somewhere on its path inhibitors have moved across the face, with no barrier calculated for that.", "r²SCAN+rVV10": 3.81, "rev-vdW-DF2": 4.26, "optB88-vdW": 4.03}, {"member": "bare W(110)", "note": "HfCp(NMe₂)₃ → C₁₁H₂₂HfN₃* + H*, by C–H scission. Its top is a constrained structure, and no saddle. Somewhere on its path inhibitors have moved across the face, with no barrier calculated for that.", "r²SCAN+rVV10": 3.5, "rev-vdW-DF2": 3.95, "optB88-vdW": 3.67}]}, {"quantity": "the whole precursor's adsorption energy on the layer with one molecule missing, in eV", "methods_and_checks": ["Plane-wave PAW DFT on slabs in the DFT code. Learned potentials proposed the structures, r²SCAN+rVV10 converged them, and any other method is a single point on those. Energies have no zero-point terms. Each member has the fastest of its searched reactions, by transition-state theory at 250 °C and 10 Pa, so the sort can change along the series. A product can fall back until its by-product leaves, or until a further step uses it up, which is assumed to take a second. An H atom that splits off an arriving molecule on a metal is assumed not to return. The layer is one packing in a small periodic cell, on an ideal slab, and a missing molecule repeats in every cell. A real layer has a range of gaps, and boundaries and dirt, and can spread aside to make room. A co-reactant can also change it, as by hydrolysing a silane's remaining ligands. So these numbers don't say whether a real film grows. No barrier in a layer has been checked against a measurement. Forty cases on layers were searched again, from another seed and with twice the effort. In r²SCAN+rVV10, 76 bound states moved by 0.06 eV on average (5% of the binding), and three were lower by 0.2 to 0.9 eV. 126 reactions' tops moved by 0.15 eV (13% of their mean distance from the gas's level): 12 were lower by 0.2 to 1.3 eV, and 14 higher by 0.2 to 1.0. So the fastest rate at 250 °C moved over a hundredfold on 17 of 75 faces. Both searches share their potentials and their rules for sites, and can miss the same path. These are calculated steps on ideal slabs, and no forecast of whether or where a film grows, even where the methods agree. A rule that we built on such steps called 22 of 50 published cases of selective deposition rightly (44%), where always saying “no selectivity” gets 25."], "members": [{"member": "amorphous SiO₂ with 4.1 OH per nm²", "r²SCAN+rVV10": -0.92, "rev-vdW-DF2": -0.8, "optB88-vdW": -1.21, "HSE06-D3(BJ)": -0.97, "ωB97M-V": -1.02}, {"member": "amorphous Si₃N₄ with 4.3 NH₂ and 4.3 NH per nm²", "r²SCAN+rVV10": -0.94, "rev-vdW-DF2": -0.72, "optB88-vdW": -1.15, "HSE06-D3(BJ)": -0.92, "ωB97M-V": -1.11}, {"member": "bare Cu(111)", "r²SCAN+rVV10": -0.75, "rev-vdW-DF2": -0.49, "optB88-vdW": -0.87}, {"member": "bare Ru(0001)", "r²SCAN+rVV10": -0.66, "rev-vdW-DF2": -0.54, "optB88-vdW": -0.81}, {"member": "bare W(110)", "r²SCAN+rVV10": -0.51, "rev-vdW-DF2": -0.42, "optB88-vdW": -0.67}]}, {"quantity": "the energy of the fastest reaction's top on the layer with one molecule missing, from the reactants, in eV", "methods_and_checks": ["Plane-wave PAW DFT on slabs in the DFT code. Learned potentials proposed the structures, r²SCAN+rVV10 converged them, and any other method is a single point on those. Energies have no zero-point terms. Each member has the fastest of its searched reactions, by transition-state theory at 250 °C and 10 Pa, so the sort can change along the series. A product can fall back until its by-product leaves, or until a further step uses it up, which is assumed to take a second. An H atom that splits off an arriving molecule on a metal is assumed not to return. The layer is one packing in a small periodic cell, on an ideal slab, and a missing molecule repeats in every cell. A real layer has a range of gaps, and boundaries and dirt, and can spread aside to make room. A co-reactant can also change it, as by hydrolysing a silane's remaining ligands. So these numbers don't say whether a real film grows. No barrier in a layer has been checked against a measurement. Forty cases on layers were searched again, from another seed and with twice the effort. In r²SCAN+rVV10, 76 bound states moved by 0.06 eV on average (5% of the binding), and three were lower by 0.2 to 0.9 eV. 126 reactions' tops moved by 0.15 eV (13% of their mean distance from the gas's level): 12 were lower by 0.2 to 1.3 eV, and 14 higher by 0.2 to 1.0. So the fastest rate at 250 °C moved over a hundredfold on 17 of 75 faces. Both searches share their potentials and their rules for sites, and can miss the same path. These are calculated steps on ideal slabs, and no forecast of whether or where a film grows, even where the methods agree. A rule that we built on such steps called 22 of 50 published cases of selective deposition rightly (44%), where always saying “no selectivity” gets 25."], "members": [{"member": "amorphous SiO₂ with 4.1 OH per nm²", "note": "O–H* + HfCp(NMe₂)₃ → O–Hf(C₅H₅)(NMe₂)₂* + HNMe₂. Its top is a constrained structure, and no saddle.", "r²SCAN+rVV10": -0.47, "rev-vdW-DF2": -0.3, "optB88-vdW": -0.77, "HSE06-D3(BJ)": -0.36, "ωB97M-V": -0.49}, {"member": "amorphous Si₃N₄ with 4.3 NH₂ and 4.3 NH per nm²", "note": "N–H* + HfCp(NMe₂)₃ → N–Hf(C₅H₅)(NMe₂)₂* + HNMe₂.", "r²SCAN+rVV10": 0.46, "rev-vdW-DF2": 0.68, "optB88-vdW": 0.28, "HSE06-D3(BJ)": 0.58, "ωB97M-V": 0.31}, {"member": "bare Cu(111)", "note": "HfCp(NMe₂)₃ → C₁₁H₂₂HfN₃* + H*, by C–H scission. Its product has a HfC₁₁H₂₂N₃ with no bond to the face or the layer. Whether that would stay wasn't calculated.", "r²SCAN+rVV10": 0.45, "rev-vdW-DF2": 0.77, "optB88-vdW": 0.4}, {"member": "bare Ru(0001)", "note": "HfCp(NMe₂)₃ → C₁₁H₂₂HfN₃* + H*, by C–H scission. Its product has a HfC₁₁H₂₂N₃ with no bond to the face or the layer. Whether that would stay wasn't calculated.", "r²SCAN+rVV10": 0.74, "rev-vdW-DF2": 1.03, "optB88-vdW": 0.67}, {"member": "bare W(110)", "note": "HfCp(NMe₂)₃ → C₁₁H₂₂HfN₃* + H*, by C–H scission. Its product has a HfC₁₁H₂₂N₃ with no bond to the face or the layer. Whether that would stay wasn't calculated.", "r²SCAN+rVV10": 1.94, "rev-vdW-DF2": 2.15, "optB88-vdW": 1.83}]}]}